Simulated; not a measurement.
{"formula": "La2CuGa3", "space_group": "Pmm2", "property": "plasma frequency and Fermi velocity", "method": {"name": "r²SCAN", "program": "The DFT code and BoltzTraP2 26.3.1", "known_error": "In our tests on 28 metals, its plasma frequencies missed the measured ones by 13% in the median and were mostly too high, most of all in the magnets Fe and FeSn, at 1.7 and 2.6 times the measured."}, "notes": ["BoltzTraP2 interpolated the bands from 640 irreducible k-points. The sums over the Fermi surface are at 300 K, without spin–orbit coupling. The plasma frequency is Drude's, unscreened. All electrons are taken to have one mean free path λ, which isn't calculated. Correlations that make electrons heavier are left out."], "structure": {"cell": {"a": 4.401, "b": 4.246, "c": 7.515}, "sites": [["La", "1a", 0, 0, 0], ["La", "1b", 0, 0.5, 0.5025], ["Cu", "1c", 0.5, 0, 0.3354], ["Ga", "1c", 0.5, 0, 0.6612], ["Ga", "1d", 0.5, 0.5, 0.1734], ["Ga", "1d", 0.5, 0.5, 0.8385]], "relaxed_in": "r²SCAN", "starting_structure": "a guess, made by putting other elements into another crystal's structure, and relaxing or resizing it with learned potentials"}, "values": {"plasma_frequency_eV": 2.91, "rms_fermi_velocity_1e5_m_per_s": 3.0, "resistivity_times_mean_free_path_1e-16_ohm_m2": 19.0, "lowest_plasma_frequency_eV": 2.47, "highest_plasma_frequency_eV": 3.3, "resistivity_times_mean_free_path_along_best_axis_1e-16_ohm_m2": 15.6, "resistivity_times_mean_free_path_along_worst_axis_1e-16_ohm_m2": 25.8}, "ground_state": {"method": "r²SCAN", "program": "dft", "energy_above_hull_meV_per_atom": 29, "magnetic_order": "none"}, "notes_on_the_results": {"notes": ["The plasma frequency is 3.30 eV along b, 2.91 along a and 2.47 along c, with a root mean square of 2.91. On their own k-mesh, these sums have 0.84 states per eV and atom at the Fermi level.", "The resistivity times λ is 15.6 × 10⁻¹⁶ Ω m² along b, 18.3 along a and 25.8 along c, with a harmonic mean of 19.0."]}, "run_times": {"this_property": ["r²SCAN single point with band energies (6 atoms, 336 k-points, bands at 105 k-points): 23 s on 4 vCPUs (AMD EPYC).", "r²SCAN single point with band energies, 4 runs (6 atoms, 336 k-points): from 12 s (bands at 252 k-points) to 18 s (bands at 640 k-points) on 16 vCPUs (AMD EPYC), summing to 57 s.", "BoltzTraP2, band interpolation and Boltzmann transport, 3 runs (6 atoms, 5 bands): from 3 s (105 irreducible k-points) to 7 s (640 irreducible k-points) on 4 vCPUs (AMD EPYC), summing to 14 s.", "Together these used 18 vCPU-minutes."]}}